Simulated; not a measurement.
{"formula": "BeIn2Br4", "space_group": "P2_1/m", "property": "effective masses", "method": {"name": "r²SCAN+rVV10 without spin–orbit coupling or phonons, as the bare bands' conductivity masses, averaged over each edge's carriers at 300 K", "program": "The DFT code and BoltzTraP2 26.3.1", "known_error": "In our tests against HSE06 with spin–orbit coupling, r²SCAN's mean masses were 8% off for the electrons of 12 semiconductors and 13% off for the holes of nine, which were mostly too light."}, "notes": ["A carrier's mass is the harmonic mean over directions.", "The distance to the next band is the least at one k-point, among the states within 0.1 eV of the edge.", "Spin–orbit coupling on its heavy atoms can change the masses markedly.", "Coordinates of k are in the reciprocal axes of the conventional cell.", "The remaining notes are on the crystal's structure and ground state.", "The gap of a halide in r²SCAN+rVV10 is typically 25 to 35% too narrow, by our tests."], "structure": {"cell": {"a": 6.686, "b": 7.037, "c": 9.366, "beta": 110.11}, "sites": [["Be", "2e", 0.1835, 0.25, 0.2757], ["In", "2e", 0.6989, 0.25, 0.9115], ["In", "2e", 0.7932, 0.25, 0.4662], ["Br", "2e", 0.3447, 0.25, 0.5245], ["Br", "2e", 0.4126, 0.25, 0.1571], ["Br", "4f", 0.0251, 0.5024, 0.7921]], "relaxed_in": "r²SCAN+rVV10", "starting_structure": "a guess, made by putting other elements into another crystal's structure, and relaxing or resizing it with learned potentials"}, "values": {"electron_mass_mₑ": 0.47, "electron_masses_by_direction_mₑ": {"along b": 0.4, "at 20° from [10−1]": 0.45, "along [101]": 0.63}, "electron_density_of_states_mass_mₑ": 0.74, "effective_density_of_conduction_states_at_300_K_per_cm3": 1.6e+19, "conduction_bottom_at": "near k = (0.5, 0.37, 0)", "distance_to_the_next_conduction_band_eV": 0.14, "hole_mass_mₑ": 1.3, "hole_masses_by_direction_mₑ": {"at 6° from a": 0.58, "at 6° from the normal to the ab plane": 2.3, "along b": 4.2}, "hole_density_of_states_mass_mₑ": 2.8, "effective_density_of_valence_states_at_300_K_per_cm3": 1.2e+20, "valence_top_at": "zone-boundary point k = (0.5, 0, 0)", "distance_to_the_next_valence_band_eV": 0.02}, "ground_state": {"method": "r²SCAN+rVV10", "program": "dft", "energy_above_hull_meV_per_atom": 0, "magnetic_order": "none"}, "notes_on_the_results": {"notes": ["The remaining notes are on the crystal's structure and ground state.", "The crystal's relaxation began in space group P2_1 with 14 atoms in the primitive cell, and ended within 0.03 Å of the higher symmetry of space group P2_1/m."]}, "run_times": {"this_property": ["r²SCAN+rVV10 single point with band energies, 6 runs (14 atoms, 24 k-points): from 10 s (bands at 26 k-points) to 30 s (bands at 248 k-points) on 16 vCPUs, summing to 2.2 min.", "r²SCAN+rVV10 single point with band energies (14 atoms, 24 k-points, bands at 2 k-points): 26 s on 4 vCPUs (Intel Xeon).", "BoltzTraP2, band interpolation and Boltzmann transport (14 atoms, 5 bands, 518 irreducible k-points): 26 s on 4 vCPUs (AMD EPYC).", "Together these used 38 vCPU-minutes."]}}